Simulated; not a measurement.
{"formula": "RaSr4Ti5O15", "space_group": "P4/mmm", "property": "effective masses", "method": {"name": "r²SCAN without spin–orbit coupling or phonons, as the bare bands' conductivity masses, averaged over each edge's carriers at 300 K", "program": "The DFT code and BoltzTraP2 26.3.1", "known_error": "In our tests against HSE06 with spin–orbit coupling, r²SCAN's mean masses were 8% off for the electrons of 12 semiconductors and 13% off for the holes of nine, which were mostly too light."}, "notes": ["A carrier's mass is the harmonic mean over directions.", "The distance to the next band is the least at one k-point, among the states within 0.1 eV of the edge.", "Spin–orbit coupling on its heavy atoms can change the masses markedly.", "The calculated cell is nearly 5 copies of a smaller one. That folds the bands, so the next band can be the same one, brought from another wavevector.", "The remaining notes are on the crystal's structure and ground state.", "Nearly all the compounds of Ra from which the hull is built are copies of like elements' compounds, so a missing competing phase is likelier than usual.", "The gap in r²SCAN is typically 20 to 30% too narrow, by our tests."], "values": {"electron_mass_mₑ": 0.73, "electron_masses_by_direction_mₑ": {"in the ab plane": 0.69, "along c": 0.82}, "electron_density_of_states_mass_mₑ": 2.4, "effective_density_of_conduction_states_at_300_K_per_cm3": 9.2e+19, "distance_to_the_next_conduction_band_eV": 0.0, "hole_mass_mₑ": 2.3, "hole_masses_by_direction_mₑ": {"in the ab plane": 2.1, "along c": 2.6}, "hole_density_of_states_mass_mₑ": 5.9, "effective_density_of_valence_states_at_300_K_per_cm3": 3.6e+20, "distance_to_the_next_valence_band_eV": 0.0}, "structure": {"cell": {"a": 3.936, "c": 19.691}, "sites": [["Ra", "1a", 0, 0, 0], ["Sr", "2g", 0, 0, 0.2037], ["Sr", "2g", 0, 0, 0.4012], ["Ti", "1d", 0.5, 0.5, 0.5], ["Ti", "2h", 0.5, 0.5, 0.1055], ["Ti", "2h", 0.5, 0.5, 0.3026], ["O", "1c", 0.5, 0.5, 0], ["O", "2e", 0, 0.5, 0.5], ["O", "2h", 0.5, 0.5, 0.2037], ["O", "2h", 0.5, 0.5, 0.4012], ["O", "4i", 0, 0.5, 0.1074], ["O", "4i", 0, 0.5, 0.3026]], "relaxed_in": "r²SCAN", "starting_structure": "a guess, made by putting other elements into another crystal's structure, with its cell estimated from like compounds, by learned potentials and a fit to DFT's volumes"}, "ground_state": {"method": "r²SCAN", "program": "dft", "energy_above_hull_meV_per_atom": 9, "magnetic_order": "none"}, "notes_on_the_results": {"notes": ["Three bands meet at the conduction bottom, to within 5 meV.", "Three bands meet at the valence top, to within 5 meV."]}, "run_times": {"this_property": ["r²SCAN single point with band energies, 6 runs (25 atoms, 32 k-points): from 15 s (bands at 40 k-points) to 77 s (bands at 320 k-points) on 16 vCPUs, summing to 3.7 min.", "r²SCAN single point with band energies (25 atoms, 32 k-points, bands at 1 k-point): 17 s on 4 vCPUs (Intel Xeon).", "BoltzTraP2, band interpolation and Boltzmann transport (25 atoms, 20 bands, 628 irreducible k-points): 24 s on 4 vCPUs (AMD EPYC).", "Together these used 61 vCPU-minutes."]}}